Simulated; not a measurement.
{"series": "Adsorption of AlMe2Cl on monoclinic ZrO₂(001)", "what_changes": "how the surface is ended", "about": "These values are gathered from the members' own records, and the series may have further members that aren't given here. A pair of members is compared in the methods that have both. The methods disagree on it if two put it in opposite orders, each by more than any stated margin, and it's otherwise too close to tell if one is within that margin. Signs are counted likewise. A percentage is null where the mean size is within the margin. Agreement between methods doesn't show that they're right.", "quantities": [{"quantity": "adsorption energy, in eV", "methods_and_checks": ["Plane-wave PAW DFT, with one adsorbate in a periodic slab's cell. A learned potential proposed the poses, r²SCAN+rVV10 relaxed the best, and the other functionals took its lowest structure, which they relaxed again on metals and left as it was elsewhere, so another form may be lower in them. Each value is for the lowest structure found in which the adsorbate stays whole, counted from the clean slab and the free adsorbate, and is negative for binding. A member that reacted in every start, or in effect in its lowest structure, is missing. Reactions weren't searched for and no barrier was calculated, so a member with no remark on a lower product may be only metastable too. Members can also differ in their cell, as each one's coverage shows, and unlike surfaces in their slab's thickness and in how fully they're ended."], "members": [{"member": "bare monoclinic ZrO₂(001)", "note": "0.9 per nm²; Cl bonded to the surface's Zr at 2.56 Å, with 1 Zr–O bond of the slab opened; counted from a metastable form of the clean slab; counted from the monomer, though its vapour can be largely dimers; the search also met a lower product of a reaction, at -4.03 eV in r²SCAN+rVV10; its class is unchecked against measurements", "r²SCAN+rVV10": -3.23, "rev-vdW-DF2": -2.79, "RPBE-D3": -2.51, "HSE06-D3": -3.52, "ωB97M-V": -3.32}, {"member": "fluorinated monoclinic ZrO₂(001), with 7.5 bridging F per nm²", "note": "0.9 per nm²; Cl bonded to the surface's Zr at 2.63 Å; counted from the monomer, though its vapour can be largely dimers; its class is unchecked against measurements", "r²SCAN+rVV10": -2.04, "rev-vdW-DF2": -1.73, "RPBE-D3": -1.54, "HSE06-D3": -2.15, "ωB97M-V": -2.09}, {"member": "hydroxylated monoclinic ZrO₂(001), with 7.5 bridging OH per nm²", "note": "0.9 per nm²; Al bonded to the surface's O at 1.82 Å; counted from the monomer, though its vapour can be largely dimers; its class is unchecked against measurements", "r²SCAN+rVV10": -2.22, "rev-vdW-DF2": -1.88, "RPBE-D3": -1.71, "HSE06-D3": -2.36, "ωB97M-V": -2.27}], "agreement": {"margin": 0.05, "all methods": {"on_each_member's_sign": {"agree": 3, "disagree": 0}, "on_each_pair's_order": {"agree": 3, "disagree": 0}}, "rev-vdW-DF2 against r²SCAN+rVV10": {"on_each_member's_sign": {"agree": 3, "disagree": 0}, "on_each_pair's_order": {"agree": 3, "disagree": 0}, "mean_difference": 0.363, "mean_absolute_difference_as_percent_of_the_mean_size": 14.6, "mean_absolute_difference_in_changes_between_members_as_percent_of_their_mean_size": 10.9}, "RPBE-D3 against r²SCAN+rVV10": {"on_each_member's_sign": {"agree": 3, "disagree": 0}, "on_each_pair's_order": {"agree": 3, "disagree": 0}, "mean_difference": 0.577, "mean_absolute_difference_as_percent_of_the_mean_size": 23.1, "mean_absolute_difference_in_changes_between_members_as_percent_of_their_mean_size": 18.5}, "HSE06-D3 against r²SCAN+rVV10": {"on_each_member's_sign": {"agree": 3, "disagree": 0}, "on_each_pair's_order": {"agree": 3, "disagree": 0}, "mean_difference": -0.18, "mean_absolute_difference_as_percent_of_the_mean_size": 7.2, "mean_absolute_difference_in_changes_between_members_as_percent_of_their_mean_size": 15.1}, "ωB97M-V against r²SCAN+rVV10": {"on_each_member's_sign": {"agree": 3, "disagree": 0}, "on_each_pair's_order": {"agree": 3, "disagree": 0}, "mean_difference": -0.0633, "mean_absolute_difference_as_percent_of_the_mean_size": 2.5, "mean_absolute_difference_in_changes_between_members_as_percent_of_their_mean_size": 3.4}}}]}